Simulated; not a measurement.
{"series": "A film of a monoclinic (P2₁/c) fluorite-type crystal (001), 8 cation planes thick, at the polar bulk's lattice, between Ta-ended TaN(111) electrodes", "what_changes": "the film", "about": "These values are gathered from the members' own records, and the series may have further members that aren't given here. A pair of members is compared in the methods that have both. The methods disagree on it if two put it in opposite orders, each by more than any stated margin, and it's otherwise too close to tell if one is within that margin. Signs are counted likewise. A percentage is null where the mean size is within the margin. Agreement between methods doesn't show that they're right.", "quantities": [{"quantity": "the mean of the two faces' electron barriers, with HSE06's band edges, in eV", "methods_and_checks": ["Each is a shorted, periodic stack at 0 K, relaxed in r²SCAN+rVV10 in VASP from one domain, with interfaces that the learned potential PET-MAD proposed. The other methods are single points on that structure. The electrodes are strained onto the film, by amounts and in cells that can differ between members. An alloy is one ordered arrangement. A stack with an electrode of pure Fe, Co or Ni has collinear spin, and any other has no spin, even if it's magnetic. A barrier is the distance from the Fermi level to the film's band edge, extrapolated to its outermost cations along the straight line of the electrostatic potential at its middle's atoms, whose slope is the field. In a polar (001) fluorite that line is fitted with a tail from each face, which falls to 31% a plane, so its field is the one that the middle would have without the faces' distortions. The values with HSE06's edges are r²SCAN+rVV10's, moved by HSE06's shift of the edge in the film's bulk, so for one bulk their changes are r²SCAN+rVV10's own. These ideal interfaces miss our marks against measured ones, which are rough, oxidised and full of defects. Our 52 barriers with HSE06's edges are a mean of 0.6 eV (28%) off, counting three that we couldn't calculate as wholly wrong, and their changes between electrodes 0.47 eV (94%), with 71% of signs right. In GaN the Fermi level always came out too near the valence band, by up to 1.2 eV. In our own tests, HSE06 in the whole stack differed from its edges alone by a mean of 0.15 eV, and by up to 0.7 (25%). An electrode twice as thick moved two stacks' barriers by up to 0.07 eV (3%), and Quantum ESPRESSO matched VASP's PBEsol barriers to a mean of 0.01 eV (under 1%). Faces of nearly the same energy can have very different barriers, and the search can miss a lower one. Between HfO₂, Hf₀.₅Zr₀.₅O₂ and ZrO₂ on one electrode, beyond the usual shift between those films, 30% of the barriers differed by over 0.25 eV (14% of their mean), and the worst by 2.5 eV, which can reverse the change on switching. So such a difference may come from the face that was found, and not from the film or electrode."], "members": [{"member": "HfO₂", "note": "Its cell has 79 Å², with an electrode strained by up to 3%. The film is reconstructed at a face, which can move a barrier by several tenths of an eV. It has doubts on a distorted electrode.", "HSE06's edges on r²SCAN+rVV10's line-up": 1.08}, {"member": "Hf₀.₅Zr₀.₅O₂", "note": "Its cell has 79 Å², with an electrode strained by up to 3%. The film is reconstructed at a face, which can move a barrier by several tenths of an eV. It has doubts on a distorted electrode and a band edge that may pin a lower method.", "HSE06's edges on r²SCAN+rVV10's line-up": 0.83}, {"member": "ZrO₂", "note": "Its cell has 80 Å², with an electrode strained by up to 2%. The film is reconstructed at a face, which can move a barrier by several tenths of an eV. It has doubts on a distorted electrode and a band edge that may pin a lower method.", "HSE06's edges on r²SCAN+rVV10's line-up": 0.74}]}, {"quantity": "the mean of the two faces' electron barriers, in eV", "methods_and_checks": ["Each is a shorted, periodic stack at 0 K, relaxed in r²SCAN+rVV10 in VASP from one domain, with interfaces that the learned potential PET-MAD proposed. The other methods are single points on that structure. The electrodes are strained onto the film, by amounts and in cells that can differ between members. An alloy is one ordered arrangement. A stack with an electrode of pure Fe, Co or Ni has collinear spin, and any other has no spin, even if it's magnetic. A barrier is the distance from the Fermi level to the film's band edge, extrapolated to its outermost cations along the straight line of the electrostatic potential at its middle's atoms, whose slope is the field. In a polar (001) fluorite that line is fitted with a tail from each face, which falls to 31% a plane, so its field is the one that the middle would have without the faces' distortions. These ideal interfaces miss our marks against measured ones, which are rough, oxidised and full of defects. Our 52 barriers with HSE06's edges are a mean of 0.6 eV (28%) off, counting three that we couldn't calculate as wholly wrong, and their changes between electrodes 0.47 eV (94%), with 71% of signs right. In GaN the Fermi level always came out too near the valence band, by up to 1.2 eV. In our own tests, HSE06 in the whole stack differed from its edges alone by a mean of 0.15 eV, and by up to 0.7 (25%). An electrode twice as thick moved two stacks' barriers by up to 0.07 eV (3%), and Quantum ESPRESSO matched VASP's PBEsol barriers to a mean of 0.01 eV (under 1%). Faces of nearly the same energy can have very different barriers, and the search can miss a lower one. Between HfO₂, Hf₀.₅Zr₀.₅O₂ and ZrO₂ on one electrode, beyond the usual shift between those films, 30% of the barriers differed by over 0.25 eV (14% of their mean), and the worst by 2.5 eV, which can reverse the change on switching. So such a difference may come from the face that was found, and not from the film or electrode."], "members": [{"member": "HfO₂", "note": "Its cell has 79 Å², with an electrode strained by up to 3%. The film is reconstructed at a face, which can move a barrier by several tenths of an eV. It has doubts on a distorted electrode.", "r²SCAN+rVV10": 0.68, "PBEsol": 0.49, "LDA": 0.43, "RPBE": 0.6, "TASK": 1.03}, {"member": "Hf₀.₅Zr₀.₅O₂", "note": "Its cell has 79 Å², with an electrode strained by up to 3%. The film is reconstructed at a face, which can move a barrier by several tenths of an eV. It has doubts on a distorted electrode and a band edge that may pin a lower method.", "r²SCAN+rVV10": 0.44, "PBEsol": 0.28, "LDA": 0.25, "RPBE": 0.35, "TASK": 0.71}, {"member": "ZrO₂", "note": "Its cell has 80 Å², with an electrode strained by up to 2%. The film is reconstructed at a face, which can move a barrier by several tenths of an eV. It has doubts on a distorted electrode and a band edge that may pin a lower method.", "r²SCAN+rVV10": 0.35, "PBEsol": 0.21, "LDA": 0.19, "RPBE": 0.27, "TASK": 0.6}], "agreement": {"margin": 0.05, "all methods": {"on_each_member's_sign": {"agree": 3, "disagree": 0}, "on_each_pair's_order": {"agree": 3, "disagree": 0}}, "PBEsol against r²SCAN+rVV10": {"on_each_member's_sign": {"agree": 3, "disagree": 0}, "on_each_pair's_order": {"agree": 3, "disagree": 0}, "mean_difference": -0.163, "mean_absolute_difference_as_percent_of_the_mean_size": 33.3, "mean_absolute_difference_in_changes_between_members_as_percent_of_their_mean_size": 15.2}, "LDA against r²SCAN+rVV10": {"on_each_member's_sign": {"agree": 3, "disagree": 0}, "on_each_pair's_order": {"agree": 3, "disagree": 0}, "mean_difference": -0.2, "mean_absolute_difference_as_percent_of_the_mean_size": 40.8, "mean_absolute_difference_in_changes_between_members_as_percent_of_their_mean_size": 27.3}, "RPBE against r²SCAN+rVV10": {"on_each_member's_sign": {"agree": 3, "disagree": 0}, "on_each_pair's_order": {"agree": 3, "disagree": 0}, "mean_difference": -0.0833, "mean_absolute_difference_as_percent_of_the_mean_size": 17.0, "mean_absolute_difference_in_changes_between_members_as_percent_of_their_mean_size": 3.0}, "TASK against r²SCAN+rVV10": {"on_each_member's_sign": {"agree": 3, "disagree": 0}, "on_each_pair's_order": {"agree": 3, "disagree": 0}, "mean_difference": 0.29, "mean_absolute_difference_as_percent_of_the_mean_size": 59.2, "mean_absolute_difference_in_changes_between_members_as_percent_of_their_mean_size": 30.3}}}, {"quantity": "the energy over the polar capacitor's, in meV per formula unit", "methods_and_checks": ["Each is a shorted, periodic stack at 0 K, relaxed in r²SCAN+rVV10 in VASP from one domain, with interfaces that the learned potential PET-MAD proposed. The other methods are single points on that structure. The electrodes are strained onto the film, by amounts and in cells that can differ between members. An alloy is one ordered arrangement. A stack with an electrode of pure Fe, Co or Ni has collinear spin, and any other has no spin, even if it's magnetic. These energies have no measured values to be checked against. Faces of nearly the same energy can have very different barriers, and the search can miss a lower one. Between HfO₂, Hf₀.₅Zr₀.₅O₂ and ZrO₂ on one electrode, beyond the usual shift between those films, 30% of the barriers differed by over 0.25 eV (14% of their mean), and the worst by 2.5 eV, which can reverse the change on switching. So such a difference may come from the face that was found, and not from the film or electrode."], "members": [{"member": "HfO₂", "note": "Its cell has 79 Å², with an electrode strained by up to 3%. The film is reconstructed at a face, which can move a barrier by several tenths of an eV. It has doubts on a distorted electrode.", "r²SCAN+rVV10": 2.79, "PBEsol": -16.97, "LDA": -21.28, "RPBE": -10.38}, {"member": "Hf₀.₅Zr₀.₅O₂", "note": "Its cell has 79 Å², with an electrode strained by up to 3%. The film is reconstructed at a face, which can move a barrier by several tenths of an eV. It has doubts on a distorted electrode and a band edge that may pin a lower method.", "r²SCAN+rVV10": -21.54, "PBEsol": -40.84, "LDA": -42.65, "RPBE": -38.85}, {"member": "ZrO₂", "note": "Its cell has 80 Å², with an electrode strained by up to 2%. The film is reconstructed at a face, which can move a barrier by several tenths of an eV. It has doubts on a distorted electrode and a band edge that may pin a lower method.", "r²SCAN+rVV10": -21.51, "PBEsol": -34.96, "LDA": -33.57, "RPBE": -39.61}], "agreement": {"margin": 3.0, "all methods": {"on_each_member's_sign": {"agree": 2, "disagree": 0, "too_close_to_tell": 1}, "on_each_pair's_order": {"agree": 2, "disagree": 0, "too_close_to_tell": 1}}, "PBEsol against r²SCAN+rVV10": {"on_each_member's_sign": {"agree": 2, "disagree": 0, "too_close_to_tell": 1}, "on_each_pair's_order": {"agree": 2, "disagree": 0, "too_close_to_tell": 1}, "mean_difference": -17.5, "mean_absolute_difference_as_percent_of_the_mean_size": 114.6, "mean_absolute_difference_in_changes_between_members_as_percent_of_their_mean_size": 25.9}, "LDA against r²SCAN+rVV10": {"on_each_member's_sign": {"agree": 2, "disagree": 0, "too_close_to_tell": 1}, "on_each_pair's_order": {"agree": 2, "disagree": 0, "too_close_to_tell": 1}, "mean_difference": -19.1, "mean_absolute_difference_as_percent_of_the_mean_size": 124.9, "mean_absolute_difference_in_changes_between_members_as_percent_of_their_mean_size": 49.4}, "RPBE against r²SCAN+rVV10": {"on_each_member's_sign": {"agree": 2, "disagree": 0, "too_close_to_tell": 1}, "on_each_pair's_order": {"agree": 2, "disagree": 0, "too_close_to_tell": 1}, "mean_difference": -16.2, "mean_absolute_difference_as_percent_of_the_mean_size": 106.0, "mean_absolute_difference_in_changes_between_members_as_percent_of_their_mean_size": 20.3}}}]}